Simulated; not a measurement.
{"property": "how strain changes a point defect's energies", "host": "polar Hf0.5Zr0.5O2 with its cations ordered", "formula": "HfZrO4", "defect": "La on a site of Zr paired with Ta on a site of Hf", "symbol": "La_Zr–Ta_Hf", "method": "Plane-wave PAW DFT, in a supercell of 144 sites with one k-point away from Γ, Gaussian smearing of 0.01 eV and no symmetry, at 0 K and without vibrations, dispersion or spin–orbit coupling. Each charge starts from its own lowest site, structure and spin, which a search of many sites, rebonded shapes and random moves had found in r²SCAN and HSE06, without strain and with an older build. HSE06 relaxed the atoms to 0.005 eV/Å without strain, and to 0.01 at each strain of the series. DD-r²SCAN and r²SCAN each moved the atoms again, without strain. Each method has its own lattice and elastic constants, and its cutoff's middle is 510 eV in HSE06, 570 eV in DD-r²SCAN and 570 eV in r²SCAN. DD-r²SCAN is a dielectric-dependent global hybrid on r²SCAN, whose 20.5% of exact exchange is the inverse of r²SCAN's optical permittivity. Each relaxed cell was searched for lower electronic states, with an open shell's net spin held. A strained one starts from the unstrained structure and magnetic order, so another form may come lower under strain. Dipoles come from the stress less the perfect supercell's, averaged over the defect's own symmetry. Charged formation energies have Kumagai and Oba's correction, with r²SCAN's static permittivity and its slope in the strain. Their dipoles take the band edge's own slope, in place of the program's estimated offset.", "known_error": "Against measurements, and as a share of their mean size, HSE06 missed the volumes of 12 dopants in Si, Ge, GaAs and diamond by 20% on average, the pressure shifts of 16 levels in Si, Ge, GaAs and InP by 19%, and the traceless dipoles of 6 defects in Si and diamond by 26%, with every clear sign right. Most of those levels' shifts are largely the band's own. No other host was checked, and so no oxide or nitride.", "definitions": "Strain and stress are positive in tension. The conventional cell's a lies along x and its b in the plane of x and y, and tensors are listed as xx, yy, zz, yz, xz and xy. The elastic dipole is minus the formation energy's slope in the strain, with the atoms' chemical potentials fixed. The relaxation volume is that energy's slope in the pressure, where 1 Å³ is 6.24 meV/GPa. It's the crystal's change of volume at a fixed number of sites. An atom's listed neighbours are only its nearest, and may leave out bonds that are over about a tenth longer. A charged defect's values depend on where its electrons go, and have the Fermi level tied to the valence band's top unless they name the conduction band. Where a strain splits either edge, dipoles and slopes take its mean, while the series takes the highest valence state and the lowest conduction one. Under biaxial strain the crystal is a film on the named plane with a free face, and under uniaxial stress a bar along the named direction with free sides, both by linear elasticity. The values hold only for the printed form and its copies under the host's symmetry. Any form on an unlike site or along an unlike bond wasn't strained, though it can lie close in energy and have slopes of the other sign.", "notes": ["By the search it can also take the charge -4, +1 and +2, at which it wasn't strained.", "All the methods share a supercell and k-point that needn't have the host's symmetry. Where an unpaired electron has nearly equal orbitals to choose from, that can pick one or turn the dipole."], "host_crystal": {"space_group": "Pc", "a_b_c_Å": {"HSE06": [5.256, 5.046, 5.072], "DD-r²SCAN": [5.242, 5.034, 5.059], "r²SCAN": [5.265, 5.051, 5.078]}, "β_in_HSE06_degrees": 90.2, "volume_per_atom_Å3": {"HSE06": 11.21, "DD-r²SCAN": 11.13, "r²SCAN": 11.25}, "bulk_modulus_GPa": {"HSE06": 215, "DD-r²SCAN": 227, "r²SCAN": 214}, "elastic_constants_in_HSE06_GPa": {"C11": 370, "C12": 141, "C13": 105, "C22": 415, "C23": 132, "C25": 3, "C33": 406, "C35": 3, "C44": 95, "C46": -2, "C55": 88, "C66": 130}, "band_gap_eV": {"HSE06": 5.63, "DD-r²SCAN": 6.36, "r²SCAN": 4.47}, "gap_under_pressure_meV_per_GPa": {"HSE06": 10.9, "DD-r²SCAN": 13.5, "r²SCAN": 13.0}, "dipole_to_add_per_unit_charge_for_the_conduction_band_in_HSE06_eV": [-0.3, 3.6, 4.3, 0.0, 0.6, 0.0]}, "states": [{"charge": 0, "net_spin_μB": 0, "structure_in_HSE06": {"point_group_within_0.1_Å": "1", "in_words": "One La has 7 O at 2.25 to 2.45 Å and 1 O at 2.90 Å, and lies on a site of Zr, which in the perfect crystal has 7 neighbours at a mean 2.16 Å. One Ta has 7 O at 1.92 to 2.29 Å, and lies on a site of Hf, which in the perfect crystal has 7 neighbours at a mean 2.15 Å. The host's other largest moves are O by 0.33 Å.", "nearest_atoms_Å": ["La -0.13 1.33 1.32", "Ta 0.13 -1.32 -1.32", "O -0.73 0.28 -1.94", "O 0.67 -0.54 0.35", "O 1.11 -2.60 -2.52", "O -1.20 -2.28 -0.09", "O 1.82 -0.30 -1.98", "O -1.45 -2.25 -2.54", "O 1.37 -2.76 -0.05", "O 1.27 2.55 2.65", "O -2.12 0.34 0.46", "O -0.88 0.36 3.37", "O 1.48 2.54 -0.06", "O -1.38 2.87 -0.07", "O -1.54 2.83 2.64", "O 1.74 -0.18 2.95"]}, "Bader_charges_and_volumes_in_HSE06": "La +2.20 e and 16.0 Å³; Ta +3.09 e and 8.9 Å³; the perfect host's Hf +2.78 e and 9.7 Å³; the perfect host's O -1.38 e and 11.9 Å³; the perfect host's Zr +2.74 e and 9.8 Å³", "elastic_dipole_eV": {"HSE06": [12.5, 15.1, 14.3, 3.7, -1.9, -1.3], "DD-r²SCAN": [13.0, 15.7, 14.6, 3.7, -2.0, -1.2], "r²SCAN": [12.4, 15.2, 14.2, 3.4, -1.7, -1.2]}, "relaxation_volume_Å3": {"HSE06": 10.3, "DD-r²SCAN": 10.1, "r²SCAN": 10.4}, "slopes_of_the_formation_energy": {"meV_per_%_of_biaxial_strain": {"(0 0 1)": {"HSE06": -193, "DD-r²SCAN": -199, "r²SCAN": -191}}, "meV_per_%_of_strain_under_uniaxial_stress": {"[1 0 0]": {"HSE06": -58, "DD-r²SCAN": -57, "r²SCAN": -54}}}}, {"charge": -1, "net_spin_μB": 1, "structure_in_HSE06": {"point_group_within_0.04_Å": "1", "in_words": "One La has 7 O at 2.25 to 2.45 Å and 1 O at 2.93 Å, and lies on a site of Zr, which in the perfect crystal has 7 neighbours at a mean 2.16 Å. One Ta has 7 O at 1.93 to 2.29 Å, and lies on a site of Hf, which in the perfect crystal has 7 neighbours at a mean 2.15 Å. The host's other largest moves are O by 0.32 Å. The largest moments, in μB, are 0.70 on Ta.", "nearest_atoms_Å": ["La -0.14 1.33 1.30", "Ta 0.14 -1.33 -1.30", "O 0.65 -0.56 0.39", "O -0.78 0.36 -2.00", "O 1.15 -2.63 -2.56", "O 1.81 -0.24 -2.05", "O -1.30 -2.28 -0.04", "O -1.47 -2.27 -2.56", "O 1.26 2.55 2.64", "O 1.34 -2.81 -0.02", "O -2.14 0.35 0.46", "O -0.88 0.37 3.36", "O 1.46 2.55 -0.08", "O -1.39 2.88 -0.08", "O -1.55 2.84 2.62", "O 1.74 -0.19 2.96"]}, "Bader_charges_and_volumes_in_HSE06": "La +2.19 e and 16.0 Å³; Ta +2.68 e and 10.4 Å³", "elastic_dipole_eV": {"HSE06": [11.5, 20.3, 18.1, 2.5, -2.2, -0.1], "DD-r²SCAN": [12.7, 21.7, 19.0, 2.4, -2.4, -0.1], "r²SCAN": [11.6, 20.3, 18.0, 2.3, -2.3, -0.1]}, "relaxation_volume_Å3": {"HSE06": 12.1, "DD-r²SCAN": 12.4, "r²SCAN": 12.2}, "relaxation_volume_with_the_Fermi_level_at_the_conduction_band_Å3": {"HSE06": 10.4, "DD-r²SCAN": 10.2, "r²SCAN": 10.2}, "slopes_of_the_formation_energy": {"meV_per_%_of_biaxial_strain": {"(0 0 1)": {"HSE06": -213, "DD-r²SCAN": -229, "r²SCAN": -210}}, "meV_per_%_of_strain_under_uniaxial_stress": {"[1 0 0]": {"HSE06": -26, "DD-r²SCAN": -28, "r²SCAN": -23}}}}], "levels": [{"transition": "(0/-1)", "above_the_valence_band_eV": {"HSE06": 4.81, "DD-r²SCAN": 5.16, "r²SCAN": 4.06}, "growth_of_its_distance_from_the_valence_band_meV_per_GPa": {"HSE06": 11, "DD-r²SCAN": 14, "r²SCAN": 12}, "growth_of_its_distance_from_the_conduction_band_meV_per_GPa": {"HSE06": 0, "DD-r²SCAN": 0, "r²SCAN": 1}}], "agreement_of_the_methods": "Each of the defect's volumes and slopes has 3 methods. Of the 8 that aren't close to zero, they agree on every sign, and their range is a median 6% of the largest size. They agree on the order of the charges' volumes.", "series_in_HSE06": {"hydrostatic_pressure": {"volume_change_%": [-1.5, 0.0, 1.5], "pressure_GPa": [3.38, 0.0, -3.06], "band_gap_eV": [5.668, 5.627, 5.598], "charge_0": {"change_in_formation_energy_meV": [208, 0, -209], "mean_distance_from_La_to_its_7_nearest_O_Å": [2.362, 2.375, 2.387], "mean_distance_from_Ta_to_its_5_nearest_O_Å": [1.995, 1.997, 1.997]}, "charge_-1": {"change_in_formation_energy_meV": [250, 0, -236], "mean_distance_from_La_to_its_7_nearest_O_Å": [2.361, 2.373, 2.385], "mean_distance_from_Ta_to_its_5_nearest_O_Å": [2.057, 2.063, 2.067]}, "(0/-1)_above_the_valence_band_eV": [4.848, 4.806, 4.778]}, "biaxial_strain_on_(0 0 1)": {"strain_%": [-2.0, -1.0, 0.0, 1.0, 2.0], "stress_GPa": [-10.21, -4.89, 0.0, 4.36, 8.01], "volume_change_per_unit_strain": 1.42, "band_gap_eV": [5.648, 5.638, 5.627, 5.625, 5.643], "rise_of_the_valence_top_beyond_its_mean_slope_meV": [0, -1, 0, -4, -19], "charge_0": {"change_in_formation_energy_meV": [373, 190, 0, -195, -394], "mean_distance_from_La_to_its_7_nearest_O_Å": [2.354, 2.364, 2.375, 2.386, 2.399], "mean_distance_from_Ta_to_its_5_nearest_O_Å": [1.991, 1.995, 1.997, 1.997, 1.994]}, "charge_-1": {"change_in_formation_energy_meV": [423, 214, 0, -207, -392], "mean_distance_from_La_to_its_7_nearest_O_Å": [2.352, 2.362, 2.373, 2.384, 2.396], "mean_distance_from_Ta_to_its_5_nearest_O_Å": [2.05, 2.057, 2.063, 2.067, 2.07]}, "(0/-1)_above_the_valence_band_eV": [4.855, 4.83, 4.806, 4.794, 4.807]}, "uniaxial_stress_along_[1 0 0]": {"strain_%": [-1.0, 0.0, 1.0], "stress_GPa": [-3.24, 0.0, 2.98], "volume_change_per_unit_strain": 0.55, "band_gap_eV": [5.607, 5.627, 5.648], "charge_0": {"change_in_formation_energy_meV": [57, 0, -59], "mean_distance_from_La_to_its_7_nearest_O_Å": [2.371, 2.375, 2.378], "mean_distance_from_Ta_to_its_5_nearest_O_Å": [1.998, 1.997, 1.995]}, "charge_-1": {"change_in_formation_energy_meV": [26, 0, -26], "mean_distance_from_La_to_its_7_nearest_O_Å": [2.369, 2.373, 2.377], "mean_distance_from_Ta_to_its_5_nearest_O_Å": [2.062, 2.063, 2.064]}, "(0/-1)_above_the_valence_band_eV": [4.774, 4.806, 4.839]}}, "run_times": ["HSE06 relaxation and search for lower states of the perfect supercell, in the DFT code (144 atoms): 38 s on one H100.", "HSE06 relaxation and search for lower states, in the DFT code, 2 runs (144 atoms): 49 to 63 s each on one H100.", "HSE06 relaxations and searches for lower states under strain of the perfect supercell, in the DFT code, 2 runs (144 atoms): 71 to 140 s each on one H200.", "HSE06 relaxations and searches for lower states under strain of the perfect supercell, in the DFT code (144 atoms): 72 s on one H100.", "HSE06 relaxations and searches for lower states under strain, in the DFT code, 2 runs (144 atoms): 267 to 328 s each on one H100.", "DD-r²SCAN relaxation and search for lower states of the perfect supercell, in the DFT code (144 atoms): 51 s on one H100.", "DD-r²SCAN relaxation and search for lower states, in the DFT code, 2 runs (144 atoms): 65 to 67 s each on one H100.", "r²SCAN relaxation and search for lower states of the perfect supercell, in the DFT code (144 atoms): 185 s on 8 vCPUs (AMD EPYC).", "r²SCAN relaxation and search for lower states, in the DFT code, 2 runs (144 atoms): 318 to 490 s each on 8 vCPUs (AMD EPYC 9755)."]}